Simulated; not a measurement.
{"material": "amorphous Si₈₅Mg₁₅ oxynitride with 19% N", "family": "silicate, aluminate and oxynitride glasses", "design": {"Al": 0, "Mg": 15, "Sr": 0, "La": 0, "Y": 0, "Sc": 0, "Ta": 0, "Ti": 0, "nitrogen": 19}, "nominal_atomic_percent": {"Si": 31.6, "Mg": 5.58, "O": 50.88, "N": 11.94}, "method": "One small cell of this glass, which a learned potential quenched from the melt. r²SCAN in the DFT code relaxed the atoms without spin, in a cell whose volume the potential had set, and HSE06 was run on the result. A gap lies between a cell's highest filled and lowest empty levels at Γ, so tail and defect states count. The formation energy is from the elements' crystals and O₂ and N₂ molecules, with no correction. The quench is many orders of magnitude faster than any real melt's, and the glass has no hydrogen or pores, so a deposited film may be denser or lighter. This composition may crystallise, unmix or lose nitrogen when it is really melted.", "check_against_measurements": "None of these values has been checked against measurements.", "atoms_in_the_cell": {"Mg": 5, "N": 10, "O": 42, "Si": 26}, "shows_crystalline_order": false, "formation_energy_ev_per_atom": -2.478, "r2scan_gap_ev": 4.217, "hse06_gap_ev": 5.183, "relaxation": {"converged": true, "steps": 7, "energy_change_ev": -0.103, "largest_force_left_ev_per_angstrom": 0.047}, "structure_from_the_learned_potential": {"cubic_cell_side_angstrom": 10.335, "positions_angstrom": {"Mg": [[5.799, 5.057, 0.553], [0.625, 1.987, 9.759], [2.068, 8.019, 3.894], [3.412, 3.7, 10.087], [5.508, 8.271, 5.394]], "N": [[7.476, 8.139, 2.823], [4.013, 7.129, 4.446], [4.349, 4.712, 3.704], [5.649, 0.171, 9.059], [7.208, 6.776, 0.096], [5.943, 9.182, 1.218], [6.735, 2.378, 7.499], [1.516, 6.607, 10.151], [9.639, 6.724, 1.625], [3.89, 8.265, 9.902]], "O": [[10.18, 8.131, 7.524], [4.004, 1.893, 6.719], [3.117, 9.88, 7.867], [9.259, 2.645, 9.909], [3.945, 1.914, 3.544], [4.453, 3.538, 1.35], [3.639, 0.241, 0.73], [5.562, 6.446, 2.026], [8.099, 4.499, 6.243], [2.878, 7.259, 7.602], [0.961, 5.478, 7.636], [4.048, 5.558, 10.03], [8.568, 7.205, 5.983], [1.528, 3.834, 9.612], [6.432, 9.866, 6.221], [9.957, 9.859, 5.791], [3.1, 6.765, 1.912], [7.864, 9.165, 8.379], [7.781, 4.478, 0.866], [6.171, 6.258, 5.469], [3.357, 10.195, 5.321], [7.511, 0.527, 3.031], [1.499, 1.223, 6.669], [2.643, 9.993, 3.01], [6.253, 2.887, 3.037], [6.825, 2.181, 0.18], [5.261, 9.833, 3.702], [9.585, 5.451, 9.583], [5.09, 4.271, 6.345], [4.842, 2.911, 8.892], [9.997, 8.045, 4.039], [1.169, 7.321, 5.647], [10.136, 0.245, 8.387], [9.801, 8.574, 10.062], [2.945, 5.299, 5.97], [8.678, 2.553, 2.234], [1.406, 8.734, 1.413], [9.428, 2.134, 6.798], [8.386, 5.833, 3.892], [7.865, 2.316, 4.896], [5.27, 8.249, 7.623], [1.248, 1.048, 0.941]], "Si": [[1.96, 6.317, 6.696], [4.473, 5.459, 5.292], [2.167, 10.218, 1.412], [6.397, 9.517, 7.769], [6.597, 9.608, 2.737], [3.866, 0.344, 3.854], [3.75, 8.414, 8.221], [8.018, 2.86, 6.412], [6.609, 7.595, 1.378], [3.0, 0.647, 6.695], [9.454, 9.071, 8.589], [6.171, 1.813, 9.083], [7.782, 5.885, 5.428], [10.281, 0.76, 6.814], [0.428, 7.652, 0.656], [4.814, 9.665, 0.06], [5.111, 2.952, 7.201], [8.909, 7.221, 3.135], [9.962, 8.131, 5.832], [4.244, 6.282, 2.999], [7.597, 2.093, 3.349], [3.179, 6.806, 0.227], [8.233, 2.896, 0.698], [8.575, 5.899, 0.437], [4.697, 3.256, 2.903], [0.838, 5.281, 9.25]]}}, "structure_relaxed_by_dft": {"cubic_cell_side_angstrom": 10.335, "positions_angstrom": {"Mg": [[5.804, 5.105, 0.501], [0.575, 1.979, 9.816], [2.072, 7.977, 3.864], [3.402, 3.713, 10.108], [5.518, 8.325, 5.374]], "N": [[7.471, 8.132, 2.823], [4.034, 7.162, 4.428], [4.371, 4.735, 3.711], [5.637, 0.156, 9.059], [7.211, 6.801, 0.073], [5.936, 9.186, 1.227], [6.737, 2.374, 7.5], [1.504, 6.602, 10.158], [9.617, 6.719, 1.623], [3.889, 8.275, 9.915]], "O": [[10.18, 8.091, 7.535], [4.0, 1.921, 6.705], [3.138, 9.912, 7.866], [9.214, 2.64, 9.862], [3.932, 1.915, 3.502], [4.477, 3.57, 1.345], [3.626, 0.237, 0.76], [5.555, 6.46, 1.99], [8.092, 4.475, 6.234], [2.821, 7.327, 7.643], [0.998, 5.452, 7.656], [4.031, 5.569, 10.0], [8.561, 7.197, 5.981], [1.508, 3.815, 9.649], [6.465, 9.871, 6.235], [9.967, 9.829, 5.805], [3.09, 6.754, 1.916], [7.857, 9.151, 8.396], [7.764, 4.485, 0.826], [6.173, 6.272, 5.464], [3.385, 10.221, 5.324], [7.538, 0.516, 3.01], [1.494, 1.222, 6.672], [2.637, 9.971, 3.03], [6.257, 2.885, 3.054], [6.799, 2.174, 0.178], [5.276, 9.848, 3.707], [9.581, 5.455, 9.575], [5.137, 4.256, 6.315], [4.828, 2.903, 8.883], [9.998, 8.027, 4.032], [1.167, 7.283, 5.64], [10.136, 0.219, 8.386], [9.816, 8.589, 10.076], [3.022, 5.358, 6.03], [8.671, 2.56, 2.201], [1.401, 8.714, 1.435], [9.425, 2.103, 6.808], [8.364, 5.823, 3.888], [7.891, 2.287, 4.884], [5.263, 8.25, 7.615], [1.215, 1.026, 0.974]], "Si": [[1.969, 6.33, 6.725], [4.52, 5.489, 5.289], [2.149, 10.205, 1.442], [6.401, 9.503, 7.769], [6.611, 9.609, 2.737], [3.874, 0.348, 3.845], [3.756, 8.438, 8.231], [8.029, 2.833, 6.399], [6.612, 7.607, 1.372], [3.005, 0.668, 6.686], [9.453, 9.044, 8.59], [6.162, 1.805, 9.08], [7.78, 5.875, 5.431], [10.283, 0.731, 6.819], [0.415, 7.646, 0.665], [4.802, 9.668, 0.085], [5.124, 2.966, 7.2], [8.9, 7.205, 3.139], [9.968, 8.101, 5.841], [4.258, 6.304, 2.996], [7.612, 2.092, 3.333], [3.168, 6.806, 0.228], [8.209, 2.903, 0.674], [8.566, 5.908, 0.421], [4.703, 3.272, 2.902], [0.832, 5.264, 9.265]]}}, "run_times": ["a learned potential's quench at 7 K/ps in LAMMPS, 4 melts to a run, 4 runs (401 to 403 atoms): 2,702 to 4,484 s each on 4 vCPUs (AMD EPYC).", "a learned potential's quench of 6 small cells in LAMMPS (81 atoms): 214 s on 4 vCPUs (AMD EPYC).", "r²SCAN relaxation, 6 runs (81 to 83 atoms): 24 to 43 s each on 16 vCPUs (Intel Xeon).", "r²SCAN single point, 6 runs (81 to 83 atoms): 7 to 12 s each on 16 vCPUs (Intel Xeon).", "HSE06 single point, 6 runs (81 to 83 atoms): 19 to 23 s each on 16 vCPUs (Intel Xeon)."]}